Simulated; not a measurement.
{"formula": "SrLa2IrO6", "space_group": "P2_1/c", "property": "lattice thermal conductivity", "of": {"temperature_K": 300}, "method": {"name": "harmonic phonons by finite displacements in r²SCAN", "program": "Our DFT code for the forces and phonopy 4.13 for the interpolation, with our own scripts for the force constants and sums", "known_error": "In our tests of r²SCAN, 11 of 136 crystals with a measured structure had an imaginary mode, and in 7 crystals whose lowest mode was at 20i to 73i cm⁻¹, VASP's lay within 9 cm⁻¹ of it."}, "notes": ["Wavevectors q are in the reciprocal axes of the conventional cell.", "The values leave out spin–orbit coupling.", "The remaining notes are on the crystal's structure and ground state.", "The ground state's band edges weren't searched for again with spin–orbit coupling, so its gap with that may be too wide. The ground state's two gaps alone don't show whether spin–orbit coupling has inverted the bands.", "With spin–orbit coupling a gap in r²SCAN is usually too narrow, unless the bands are inverted, so it needn't be nearer the real one than the gap without.", "The magnetic orders were compared without spin–orbit coupling, which is strong on Ir, and can change which is lowest.", "r²SCAN can choose the wrong magnetic order, or give one to a crystal that really has none."], "caution": "Some of these results are doubtful; see the notes after them.", "structure": {"cell": {"a": 5.729, "b": 6.09, "c": 10.166, "beta": 124.54}, "sites": [["La", "4e", 0.2287, 0.0588, 0.7445], ["Sr", "2a", 0, 0, 0], ["Ir", "2d", 0.5, 0, 0.5], ["O", "4e", 0.1578, 0.1684, 0.4495], ["O", "4e", 0.2657, 0.7224, 0.4259], ["O", "4e", 0.4006, 0.0655, 0.2737]], "relaxed_in": "r²SCAN", "starting_structure": "a guess, made by putting other elements into a known structure and scaling its cell"}, "values": {"conductivity_W_per_m_K": null}, "ground_state": {"method": "r²SCAN", "program": "our DFT code", "energy_above_hull_meV_per_atom": 75, "magnetic_order": "antiferromagnetic"}, "notes_on_the_results": {"notes": ["No conductivity was calculated, since the Boltzmann equation needs every phonon to be real.", "There are imaginary modes at 1 of the 8 wavevectors that were calculated. The lowest calculated mode is 54i cm⁻¹ at q = (1/2, 0, 0). It has 44% of its kinetic energy on O, 33% on La and 23% on Sr. O moves furthest. So the crystal would distort at 0 K, unless zero-point motion prevents it. Heat can make such a structure stable, which harmonic phonons can't show.", "The remaining notes are on the crystal's structure and ground state.", "Without a U, the gap in r²SCAN of a compound with moments on an open d shell can be several times too narrow.", "Spin–orbit coupling takes the ground state's largest spin moment from 0.49 to 0.26 μB."]}, "run_times": {"this_property": ["Our DFT code, r²SCAN single point, 145 runs (spin-polarised): from 67 s (40 atoms, 96 k-points) to 7.0 min (80 atoms, 48 k-points) on 16 vCPUs, summing to 9.9 h.", "Our DFT code, PBEsol+U single point, 2 runs (40 atoms, 16 k-points, spin-polarised): 38 to 47 s each on 4 vCPUs (Intel Xeon).", "Our DFT code, PBEsol+U single point, 2 runs (40 atoms, spin-polarised): 31 s (96 k-points) and 39 s (72 k-points) on 16 vCPUs (Intel Xeon).", "Our DFT code, PBEsol+U search for the lowest filling of the orbitals (40 atoms, 9 k-points, spin-polarised, light settings): 6.8 min on 4 vCPUs (Intel Xeon).", "Our DFT code, PBEsol+U relaxation (40 atoms, 32 k-points, spin-polarised, 7 steps): 46 s on 16 vCPUs (Intel Xeon).", "Our DFT code, PBEsol+U single point with band energies, 2 runs (40 atoms, 72 k-points, spin-polarised): 45 s (bands at 20 k-points) and 71 s (bands at 101 k-points) on 16 vCPUs (Intel Xeon).", "Our DFT code, PBEsol+U DFPT permittivity and Born charges with their ground state (40 atoms, 72 k-points, further k-points of its own for the field's response, spin-polarised): 6.8 min on 16 vCPUs (Intel Xeon).", "phonopy, phonon spectrum and thermal properties from given force constants (20 atoms): 19 s on 4 vCPUs (Intel Xeon).", "phonopy, phonon density of states from given force constants (20 atoms): 5 s on 4 vCPUs (Intel Xeon).", "Together these used 162 vCPU-hours."]}}